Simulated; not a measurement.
{"formula": "AgScP2O7", "space_group": "P2_1/c", "property": "effective masses", "method": {"name": "r²SCAN without spin–orbit coupling or phonons, as the bare bands' conductivity masses, averaged over each edge's carriers at 300 K", "program": "The DFT code and BoltzTraP2 26.3.1", "known_error": "We have no test on bands as narrow as its holes', whose masses depend strongly on the functional, and whose real carriers often hop as small polarons, while in our tests the electrons' masses of 12 semiconductors were 8% off HSE06's."}, "notes": ["A carrier's mass is the harmonic mean over directions.", "The distance to the next band is the least at one k-point, among the states within 0.1 eV of the edge.", "A density-of-states mass gives the effective density of states at 300 K, and can lie under the conductivity mass where a band isn't parabolic.", "Coordinates of k are in the reciprocal axes of the conventional cell.", "The remaining notes are on the crystal's structure and ground state.", "r²SCAN puts Cu's and Ag's filled d levels too high, so such a compound's gap is typically 0.8 to 1.5 eV too narrow, and can close."], "structure": {"cell": {"a": 7.446, "b": 8.224, "c": 9.851, "beta": 111.59}, "sites": [["Ag", "4e", 0.2043, 0.0249, 0.1886], ["Sc", "4e", 0.2405, 0.0081, 0.7462], ["P", "4e", 0.1772, 0.7108, 0.9515], ["P", "4e", 0.4231, 0.2462, 0.0409], ["O", "4e", 0.0421, 0.5881, 0.8491], ["O", "4e", 0.1372, 0.6148, 0.3945], ["O", "4e", 0.1918, 0.6994, 0.1085], ["O", "4e", 0.3161, 0.1354, 0.6001], ["O", "4e", 0.3164, 0.2113, 0.8805], ["O", "4e", 0.3815, 0.6592, 0.9428], ["O", "4e", 0.482, 0.0923, 0.1344]], "relaxed_in": "r²SCAN", "starting_structure": "a guess, made by putting other elements into another crystal's structure, and relaxing or resizing it with learned potentials"}, "values": {"electron_mass_mₑ": 0.65, "electron_masses_by_direction_mₑ": {"at 7° from a": 0.55, "along b": 0.7, "at 7° from the normal to the ab plane": 0.74}, "electron_density_of_states_mass_mₑ": 0.64, "effective_density_of_conduction_states_at_300_K_per_cm3": 1.3e+19, "conduction_bottom_at": "Γ", "distance_to_the_next_conduction_band_eV": 0.63, "hole_mass_mₑ": 28, "hole_masses_by_direction_mₑ": {"at 14° from c": 19, "along b": 29, "at 14° from the normal to the bc plane": 49}, "hole_density_of_states_mass_mₑ": 22, "effective_density_of_valence_states_at_300_K_per_cm3": 2.5e+21, "valence_top_at": "near k = (0.49, 0.33, 0.04)", "distance_to_the_next_valence_band_eV": 0.0}, "ground_state": {"method": "r²SCAN", "program": "dft", "energy_above_hull_meV_per_atom": 0, "magnetic_order": "none"}, "notes_on_the_results": {"notes": ["The interpolation failed our checks on a uniform k-mesh of 120 points, so these masses are from one of 280, with any finer points near the band edges."]}, "run_times": {"this_property": ["r²SCAN single point with band energies, 12 runs (44 atoms, 3×3×3 k-mesh): from 8 s (bands at 1 k-point) to 1.9 min (bands at 539 k-points) on 16 vCPUs (AMD EPYC), summing to 12 min.", "BoltzTraP2, band interpolation and Boltzmann transport, 2 runs (44 atoms, 10 bands): 4 s (302 irreducible k-points) and 15 s (1,092 irreducible k-points) on 4 vCPUs (AMD EPYC).", "Together these used 3.1 vCPU-hours."]}}